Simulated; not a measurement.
{"series": "Ordered monolayers: R = dodecyl; bare MgO(100); 3.25 molecules per nm²", "what_changes": "the head", "about": "These values are gathered from the members' own records, and the series may have further members that aren't given here. A pair of members is compared in the methods that have both. The methods disagree on it if two put it in opposite orders, each by more than any stated margin, and it's otherwise too close to tell if one is within that margin. Signs are counted likewise. A percentage is null where the mean size is within the margin. Agreement between methods doesn't show that they're right.", "quantities": [{"quantity": "the energy of the equation, per molecule, in eV", "members": [{"member": "R–COOH → RCOO* + H*", "rev-vdW-DF2": -2.28, "r²SCAN+rVV10": -2.5, "optB88-vdW": -2.81, "BEEF-vdW": -1.92}, {"member": "R–NH₂ → RNH₂*", "rev-vdW-DF2": -1.53, "r²SCAN+rVV10": -1.63, "optB88-vdW": -2.0, "BEEF-vdW": -1.2}, {"member": "R–OH → RO* + H*", "note": "Protons moved as it relaxed. In each cell the molecules have given 1 to the face, where by the equation they give 2. The values are of the relaxed structure.", "rev-vdW-DF2": -1.62, "r²SCAN+rVV10": -1.71, "optB88-vdW": -2.07, "BEEF-vdW": -1.26}, {"member": "R–PO(OH)₂ → RPO₃H* + H*", "rev-vdW-DF2": -3.08, "r²SCAN+rVV10": -3.31, "optB88-vdW": -3.63, "BEEF-vdW": -2.7}, {"member": "R–SH → RS* + H*", "note": "Protons moved as it relaxed. In each cell the molecules have given 1 to the face, where by the equation they give 2. The values are of the relaxed structure.", "rev-vdW-DF2": -1.47, "r²SCAN+rVV10": -1.59, "optB88-vdW": -1.91, "BEEF-vdW": -1.05}, {"member": "R–SO₃H → RSO₃* + H*", "rev-vdW-DF2": -2.89, "r²SCAN+rVV10": -3.16, "optB88-vdW": -3.44, "BEEF-vdW": -2.55}], "agreement": {"margin": 0.1, "r²SCAN+rVV10 against rev-vdW-DF2": {"on_each_member's_sign": {"agree": 6, "disagree": 0}, "on_each_pair's_order": {"agree": 13, "disagree": 0, "too_close_to_tell": 2}, "mean_difference": -0.172, "mean_absolute_difference_as_percent_of_the_mean_size": 8.0, "mean_absolute_difference_in_changes_between_members_as_percent_of_their_mean_size": 10.9}, "optB88-vdW against rev-vdW-DF2": {"on_each_member's_sign": {"agree": 6, "disagree": 0}, "on_each_pair's_order": {"agree": 13, "disagree": 0, "too_close_to_tell": 2}, "mean_difference": -0.498, "mean_absolute_difference_as_percent_of_the_mean_size": 23.2, "mean_absolute_difference_in_changes_between_members_as_percent_of_their_mean_size": 7.1}, "BEEF-vdW against rev-vdW-DF2": {"on_each_member's_sign": {"agree": 6, "disagree": 0}, "on_each_pair's_order": {"agree": 13, "disagree": 0, "too_close_to_tell": 2}, "mean_difference": 0.365, "mean_absolute_difference_as_percent_of_the_mean_size": 17.0, "mean_absolute_difference_in_changes_between_members_as_percent_of_their_mean_size": 4.5}}}, {"quantity": "the change of work function, in eV"}]}